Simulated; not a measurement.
{"series": "Diffusion of Pd along the Σ9 (221)[1-10] symmetric tilt boundary of metals", "what_changes": "the host", "about": "These values are gathered from the members' own records, and the series may have further members that aren't given here. A pair of members is compared in the methods that have both. The methods disagree on it if two put it in opposite orders, each by more than any stated margin, and it's otherwise too close to tell if one is within that margin. Signs are counted likewise. A percentage is null where the mean size is within the margin. Agreement between methods doesn't show that they're right.", "quantities": [{"quantity": "activation energy in the easiest direction, in eV", "methods_and_checks": ["r²SCAN forms and saddles in the DFT code, from a learned potential's search, with the other methods as single points on those structures, scaled to their own lattices. They're at 0 K, with one defect in a small periodic cell. Each activation energy counts from the lowest state in its own cell, so a boundary that binds the mover can have a higher one than the crystal and still carry more. H, B, C, N and O were made to travel only as interstitials. This sort missed its lab check, of activation energies in metals. Differences between guests in one metal were off by 0.41 eV, or 148% of their measured size. Differences between metals' self-diffusion were off by 0.50 eV, or 54% of their measured size. Most guests' measurements are of the triple product, which includes segregation, and were compared with the route's top over the guest in the perfect crystal. The median of three of our higher-energy boundaries stood for a polycrystal. Each was taken in its easiest direction, though a real polycrystal needs the harder ones too."], "members": [{"member": "Cu (fcc)", "r²SCAN": 1.12, "PBEsol": 1.17, "RPBE": 0.94}, {"member": "Au (fcc)", "r²SCAN": 1.1, "PBEsol": 1.31, "RPBE": 0.97}], "agreement": {"margin": 0.05, "all methods": {"on_each_member's_sign": {"agree": 2, "disagree": 0}, "on_each_pair's_order": {"agree": 0, "disagree": 0, "too_close_to_tell": 1}}, "PBEsol against r²SCAN": {"on_each_member's_sign": {"agree": 2, "disagree": 0}, "on_each_pair's_order": {"agree": 0, "disagree": 0, "too_close_to_tell": 1}, "mean_difference": 0.13, "mean_absolute_difference_as_percent_of_the_mean_size": 11.7, "mean_absolute_difference_in_changes_between_members_as_percent_of_their_mean_size": null}, "RPBE against r²SCAN": {"on_each_member's_sign": {"agree": 2, "disagree": 0}, "on_each_pair's_order": {"agree": 0, "disagree": 0, "too_close_to_tell": 1}, "mean_difference": -0.155, "mean_absolute_difference_as_percent_of_the_mean_size": 14.0, "mean_absolute_difference_in_changes_between_members_as_percent_of_their_mean_size": null}}}, {"quantity": "segregation energy of the lowest state, in eV (negative where it's bound)", "methods_and_checks": ["r²SCAN forms and saddles in the DFT code, from a learned potential's search, with the other methods as single points on those structures, scaled to their own lattices. They're at 0 K, with one defect in a small periodic cell. Each activation energy counts from the lowest state in its own cell, so a boundary that binds the mover can have a higher one than the crystal and still carry more. H, B, C, N and O were made to travel only as interstitials. This sort missed its lab check, of activation energies in metals. Differences between guests in one metal were off by 0.41 eV, or 148% of their measured size. Differences between metals' self-diffusion were off by 0.50 eV, or 54% of their measured size. Most guests' measurements are of the triple product, which includes segregation, and were compared with the route's top over the guest in the perfect crystal. The median of three of our higher-energy boundaries stood for a polycrystal. Each was taken in its easiest direction, though a real polycrystal needs the harder ones too."], "members": [{"member": "Cu (fcc)", "r²SCAN": -0.11, "PBEsol": -0.09, "RPBE": -0.07}, {"member": "Au (fcc)", "r²SCAN": 0.04, "PBEsol": 0.03, "RPBE": 0.03}], "agreement": {"margin": 0.05, "all methods": {"on_each_member's_sign": {"agree": 1, "disagree": 0, "too_close_to_tell": 1}, "on_each_pair's_order": {"agree": 1, "disagree": 0}}, "PBEsol against r²SCAN": {"on_each_member's_sign": {"agree": 1, "disagree": 0, "too_close_to_tell": 1}, "on_each_pair's_order": {"agree": 1, "disagree": 0}, "mean_difference": 0.005, "mean_absolute_difference_as_percent_of_the_mean_size": 20.0, "mean_absolute_difference_in_changes_between_members_as_percent_of_their_mean_size": 20.0}, "RPBE against r²SCAN": {"on_each_member's_sign": {"agree": 1, "disagree": 0, "too_close_to_tell": 1}, "on_each_pair's_order": {"agree": 1, "disagree": 0}, "mean_difference": 0.015, "mean_absolute_difference_as_percent_of_the_mean_size": 33.3, "mean_absolute_difference_in_changes_between_members_as_percent_of_their_mean_size": 33.3}}}, {"quantity": "activation energy in the easiest direction less the perfect crystal's, in eV", "methods_and_checks": ["r²SCAN forms and saddles in the DFT code, from a learned potential's search, with the other methods as single points on those structures, scaled to their own lattices. They're at 0 K, with one defect in a small periodic cell. Each activation energy counts from the lowest state in its own cell, so a boundary that binds the mover can have a higher one than the crystal and still carry more. H, B, C, N and O were made to travel only as interstitials. This sort missed its lab check, of activation energies in metals. Differences between guests in one metal were off by 0.41 eV, or 148% of their measured size. Differences between metals' self-diffusion were off by 0.50 eV, or 54% of their measured size. Most guests' measurements are of the triple product, which includes segregation, and were compared with the route's top over the guest in the perfect crystal. The median of three of our higher-energy boundaries stood for a polycrystal. Each was taken in its easiest direction, though a real polycrystal needs the harder ones too."], "members": [{"member": "Cu (fcc)", "r²SCAN": -0.95, "PBEsol": -1.03, "RPBE": -0.88}, {"member": "Au (fcc)", "r²SCAN": -0.29, "PBEsol": -0.45, "RPBE": -0.21}], "agreement": {"margin": 0.05, "all methods": {"on_each_member's_sign": {"agree": 2, "disagree": 0}, "on_each_pair's_order": {"agree": 1, "disagree": 0}}, "PBEsol against r²SCAN": {"on_each_member's_sign": {"agree": 2, "disagree": 0}, "on_each_pair's_order": {"agree": 1, "disagree": 0}, "mean_difference": -0.12, "mean_absolute_difference_as_percent_of_the_mean_size": 19.4, "mean_absolute_difference_in_changes_between_members_as_percent_of_their_mean_size": 12.1}, "RPBE against r²SCAN": {"on_each_member's_sign": {"agree": 2, "disagree": 0}, "on_each_pair's_order": {"agree": 1, "disagree": 0}, "mean_difference": 0.075, "mean_absolute_difference_as_percent_of_the_mean_size": 12.1, "mean_absolute_difference_in_changes_between_members_as_percent_of_their_mean_size": 1.5}}}, {"quantity": "activation energy of that mover's dilute flux in the easiest direction less the perfect crystal's, in eV (with the segregation energy counted)", "methods_and_checks": ["r²SCAN forms and saddles in the DFT code, from a learned potential's search, with the other methods as single points on those structures, scaled to their own lattices. They're at 0 K, with one defect in a small periodic cell. Each activation energy counts from the lowest state in its own cell, so a boundary that binds the mover can have a higher one than the crystal and still carry more. H, B, C, N and O were made to travel only as interstitials. This sort missed its lab check, of activation energies in metals. Differences between guests in one metal were off by 0.41 eV, or 148% of their measured size. Differences between metals' self-diffusion were off by 0.50 eV, or 54% of their measured size. Most guests' measurements are of the triple product, which includes segregation, and were compared with the route's top over the guest in the perfect crystal. The median of three of our higher-energy boundaries stood for a polycrystal. Each was taken in its easiest direction, though a real polycrystal needs the harder ones too."], "members": [{"member": "Cu (fcc)", "r²SCAN": -1.05, "PBEsol": -1.13, "RPBE": -0.95}, {"member": "Au (fcc)", "r²SCAN": -0.25, "PBEsol": -0.42, "RPBE": -0.18}], "agreement": {"margin": 0.05, "all methods": {"on_each_member's_sign": {"agree": 2, "disagree": 0}, "on_each_pair's_order": {"agree": 1, "disagree": 0}}, "PBEsol against r²SCAN": {"on_each_member's_sign": {"agree": 2, "disagree": 0}, "on_each_pair's_order": {"agree": 1, "disagree": 0}, "mean_difference": -0.125, "mean_absolute_difference_as_percent_of_the_mean_size": 19.2, "mean_absolute_difference_in_changes_between_members_as_percent_of_their_mean_size": 11.3}, "RPBE against r²SCAN": {"on_each_member's_sign": {"agree": 2, "disagree": 0}, "on_each_pair's_order": {"agree": 1, "disagree": 0}, "mean_difference": 0.085, "mean_absolute_difference_as_percent_of_the_mean_size": 13.1, "mean_absolute_difference_in_changes_between_members_as_percent_of_their_mean_size": 3.8}}}]}